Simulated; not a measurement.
{"series": "Ordered monolayers: R = benzyl; bare monoclinic HfO₂(-111); 2.29 molecules per nm²", "what_changes": "the head", "about": "These values are gathered from the members' own records, and the series may have further members that aren't given here. A pair of members is compared in the methods that have both. The methods disagree on it if two put it in opposite orders, each by more than any stated margin, and it's otherwise too close to tell if one is within that margin. Signs are counted likewise. A percentage is null where the mean size is within the margin. Agreement between methods doesn't show that they're right.", "quantities": [{"quantity": "the energy of the equation, per molecule, in eV", "methods_and_checks": ["Plane-wave PAW DFT in VASP 6.6.1, at 0 K with no vibrations. rev-vdW-DF2 relaxed the structures, and r²SCAN+rVV10, optB88-vdW and BEEF-vdW are single points on those. These calculations missed our marks against measured monolayers, as their changes of work function are off by 69 to 87%, mostly too negative, and their energies are unchecked. A second, harder search of 55 random layers found a packing over 0.1 eV lower for 3 of them, by up to 0.3 eV (16%). It moved their changes of work function, which depend strongly on the packing, by about 0.14 eV (12%) on average, and by up to 1.6 eV."], "members": [{"member": "R–COOH → RCOO* + H*", "rev-vdW-DF2": -3.11, "r²SCAN+rVV10": -3.48, "optB88-vdW": -3.39, "BEEF-vdW": -2.51}, {"member": "R–PO(OH)₂ → RPO₃H* + H*", "note": "Protons moved as it relaxed. In each cell the molecules have given 2 to the face, where by the equation they give 1. The values are of the relaxed structure.", "rev-vdW-DF2": -4.04, "r²SCAN+rVV10": -4.52, "optB88-vdW": -4.32, "BEEF-vdW": -3.27}, {"member": "R–SH → RS* + H*", "rev-vdW-DF2": -1.98, "r²SCAN+rVV10": -2.28, "optB88-vdW": -2.16, "BEEF-vdW": -1.38}], "agreement": {"margin": 0.1, "all methods": {"on_each_member's_sign": {"agree": 3, "disagree": 0}, "on_each_pair's_order": {"agree": 3, "disagree": 0}}, "r²SCAN+rVV10 against rev-vdW-DF2": {"on_each_member's_sign": {"agree": 3, "disagree": 0}, "on_each_pair's_order": {"agree": 3, "disagree": 0}, "mean_difference": -0.383, "mean_absolute_difference_as_percent_of_the_mean_size": 12.6, "mean_absolute_difference_in_changes_between_members_as_percent_of_their_mean_size": 8.7}, "optB88-vdW against rev-vdW-DF2": {"on_each_member's_sign": {"agree": 3, "disagree": 0}, "on_each_pair's_order": {"agree": 3, "disagree": 0}, "mean_difference": -0.247, "mean_absolute_difference_as_percent_of_the_mean_size": 8.1, "mean_absolute_difference_in_changes_between_members_as_percent_of_their_mean_size": 4.9}, "BEEF-vdW against rev-vdW-DF2": {"on_each_member's_sign": {"agree": 3, "disagree": 0}, "on_each_pair's_order": {"agree": 3, "disagree": 0}, "mean_difference": 0.657, "mean_absolute_difference_as_percent_of_the_mean_size": 21.6, "mean_absolute_difference_in_changes_between_members_as_percent_of_their_mean_size": 8.3}}}, {"quantity": "the change of work function, in eV", "methods_and_checks": ["Plane-wave PAW DFT in VASP 6.6.1, at 0 K with no vibrations. rev-vdW-DF2 relaxed the structures, and r²SCAN+rVV10, optB88-vdW and BEEF-vdW are single points on those. These calculations missed our marks against measured monolayers, as their changes of work function are off by 69 to 87%, mostly too negative, and their energies are unchecked. A second, harder search of 55 random layers found a packing over 0.1 eV lower for 3 of them, by up to 0.3 eV (16%). It moved their changes of work function, which depend strongly on the packing, by about 0.14 eV (12%) on average, and by up to 1.6 eV."], "members": [{"member": "R–COOH → RCOO* + H*", "rev-vdW-DF2": -1.32, "r²SCAN+rVV10": -1.31, "optB88-vdW": -1.32, "BEEF-vdW": -1.25}, {"member": "R–PO(OH)₂ → RPO₃H* + H*", "note": "Protons moved as it relaxed. In each cell the molecules have given 2 to the face, where by the equation they give 1. The values are of the relaxed structure.", "rev-vdW-DF2": -0.92, "r²SCAN+rVV10": -0.86, "optB88-vdW": -0.92, "BEEF-vdW": -0.82}, {"member": "R–SH → RS* + H*", "rev-vdW-DF2": -0.59, "r²SCAN+rVV10": -0.55, "optB88-vdW": -0.58, "BEEF-vdW": -0.51}], "agreement": {"margin": 0.3, "all methods": {"on_each_member's_sign": {"agree": 3, "disagree": 0}, "on_each_pair's_order": {"agree": 3, "disagree": 0}}, "r²SCAN+rVV10 against rev-vdW-DF2": {"on_each_member's_sign": {"agree": 3, "disagree": 0}, "on_each_pair's_order": {"agree": 3, "disagree": 0}, "mean_difference": 0.0367, "mean_absolute_difference_as_percent_of_the_mean_size": 3.9, "mean_absolute_difference_in_changes_between_members_as_percent_of_their_mean_size": 6.8}, "optB88-vdW against rev-vdW-DF2": {"on_each_member's_sign": {"agree": 3, "disagree": 0}, "on_each_pair's_order": {"agree": 3, "disagree": 0}, "mean_difference": 0.00333, "mean_absolute_difference_as_percent_of_the_mean_size": 0.4, "mean_absolute_difference_in_changes_between_members_as_percent_of_their_mean_size": 1.4}, "BEEF-vdW against rev-vdW-DF2": {"on_each_member's_sign": {"agree": 3, "disagree": 0}, "on_each_pair's_order": {"agree": 3, "disagree": 0}, "mean_difference": 0.0833, "mean_absolute_difference_as_percent_of_the_mean_size": 8.8, "mean_absolute_difference_in_changes_between_members_as_percent_of_their_mean_size": 4.1}}}]}